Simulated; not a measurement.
{"title": "Nb dissolved in TiSi₂", "series": ["Guests in TiSi₂, between the sites", "Guests in TiSi₂, on the Si site", "Guests in TiSi₂, on the Ti site", "Nb in silicides, between the sites", "Nb in silicides, on a metal's site", "Nb in silicides, on a non-metal's site"], "method": "Plane-wave PAW DFT in our DFT code, in a neutral periodic cell of the ideal crystal, of fixed size, at 0 K, with no zero-point energy or spin–orbit coupling. The learned potential PET-OMat-S 1.0 proposed starting structures, and gives none of the values. r²SCAN relaxed them with quicker settings: a 2×2×2 k-mesh, a smearing of 0.2 eV, coarser grids, larger cores for a host's late metals, and plane waves that fade out around 390 eV. r²SCAN's energies are single points at those structures, on a 6×6×5 mesh (interpolated from a coarser one) with that cutoff at 390 eV and a search for lower electronic and magnetic states, and are extrapolated from a smearing of 0.1 eV to none. PBEsol, RPBE and optB86b-vdW gave single points on the coarse mesh, with spin only where r²SCAN has moments and with those structures stretched to each one's own lattice, and take r²SCAN's correction for the mesh.", "definitions": "A solution energy is that of putting one guest atom in the crystal, and is positive where that costs energy. The guest comes from body-centred cubic Nb. A removed host atom goes to a reservoir at either of two limits. Each is where the host meets that pure element (hexagonal close-packed Ti; diamond-cubic Si) or, if that comes first, where the other element's vacancies cost nothing. Each method has its own limits, which are named as in r²SCAN. These are outer bounds, which ignore antisites, the host's other compounds and any that the guest would form. A relaxation volume is by how much the defect would swell the crystal at a fixed shape (which the bulk modulus also assumes), from the cell's pressure. The strain energy is roughly what that swelling would take off the solution energy, and hasn't been taken off. A route's highest saddle includes the making of any vacancy, and so is its activation energy in equilibrium, along its easiest direction. Routes and sites that aren't listed aren't compared, and may be lower.", "known_errors": "These solution energies haven't been checked against measurements. Interstitials' barriers in compounds haven't been checked against measurements. In tests, a final mesh 1.6 times as dense moved 9 solution energies by 0.03 eV on average (0.9% of their size, and 0.06 eV at most). Cells of twice the size moved 15 solution energies by 0.05 eV on average (1.4% of their size, and 0.19 eV at most). VASP in our DFT code's place moved 9 solution energies by 0.01 eV on average (0.3% of their size, and 0.03 eV at most).", "host": {"name": "TiSi₂", "structure": "the C54 phase", "space_group": "Fddd (70)", "r²SCAN lattice constants, Å": [4.779, 8.227, 8.523], "r²SCAN bulk modulus, GPa": 151, "supercell": "96 sites, at least 11.85 Å from their images", "formation energy, eV per atom": {"r²SCAN": -0.53, "PBEsol": -0.67, "RPBE": -0.52, "optB86b-vdW": -0.55}, "r²SCAN mean Bader charges, e": {"Ti": 1.25, "Si": -0.62}, "r²SCAN chemical potentials, in eV from the pure elements'": {"Ti-rich": {"Ti": 0.0, "Si": -0.79}, "Si-rich": {"Ti": -1.59, "Si": 0.0}}}, "sites": {"on the Ti site": {"solution energy, eV": {"against pure Ti": {"r²SCAN": -0.08, "PBEsol": -0.03, "RPBE": -0.09, "optB86b-vdW": -0.01}, "Ti-rich": {"r²SCAN": -0.08, "PBEsol": -0.03, "RPBE": -0.09, "optB86b-vdW": -0.01}, "Si-rich": {"r²SCAN": -1.67, "PBEsol": -2.04, "RPBE": -1.63, "optB86b-vdW": -1.66}}, "agreement": "r²SCAN, PBEsol, RPBE and optB86b-vdW put its value against pure Ti from -0.09 to -0.01 eV, a spread of 100% of r²SCAN's value.", "in r²SCAN": {"guest's nearest atoms' distances, Å": {"Si": [2.58, 2.58, 2.58, 2.58, 2.76, 2.76, 2.76, 2.76, 2.79, 2.79], "Ti": [3.19, 3.19, 3.19, 3.19]}, "guest's Bader charge, e": 0.84, "guest's Bader volume, Å³": 13.8, "guest's moment, μB": 0.0, "relaxation volume, Å³": 1.8, "those distances in the perfect crystal, Å": {"Si": [2.55, 2.55, 2.55, 2.55, 2.74, 2.74, 2.74, 2.74, 2.78, 2.78], "Ti": [3.19, 3.19, 3.19, 3.19]}, "guest's distance from the site, Å": 0.0, "largest move of a host atom, Å": 0.04, "strain energy of the fixed cell, eV": 0.0, "atoms around the guest (x y z from it, Å)": "Si -1.22 0.74 2.15; Si 1.22 0.74 -2.15; Si -1.22 -0.74 -2.15; Si 1.22 -0.74 2.15; Si -2.41 1.35 0.00; Si 2.41 -1.35 0.00; Si -2.41 -1.35 0.00; Si 2.41 1.35 0.00; Si 0.00 2.79 0.00; Si 0.00 -2.79 0.00; Ti 1.19 2.06 2.13; Ti -1.19 2.06 -2.13; Ti -1.19 -2.06 2.13; Ti 1.19 -2.06 -2.13"}}, "on the Si site": {"solution energy, eV": {"against pure Si": {"r²SCAN": 1.43, "PBEsol": 1.73, "RPBE": 1.41, "optB86b-vdW": 1.46}, "Ti-rich": {"r²SCAN": 0.64, "PBEsol": 0.72, "RPBE": 0.64, "optB86b-vdW": 0.63}, "Si-rich": {"r²SCAN": 1.43, "PBEsol": 1.73, "RPBE": 1.41, "optB86b-vdW": 1.46}}, "agreement": "r²SCAN, PBEsol, RPBE and optB86b-vdW put its value against pure Si from 1.41 to 1.73 eV, a spread of 22% of r²SCAN's value.", "in r²SCAN": {"guest's nearest atoms' distances, Å": {"Ti": [2.6, 2.6, 2.71, 2.86, 2.86], "Si": [2.65, 2.65, 2.71, 2.71, 2.81, 3.01, 3.01, 3.27, 3.27]}, "guest's Bader charge, e": 0.43, "guest's Bader volume, Å³": 15.4, "guest's moment, μB": 0.0, "relaxation volume, Å³": 8.5, "those distances in the perfect crystal, Å": {"Si": [2.52, 2.52, 2.67, 2.79, 2.79, 3.19, 3.19, 3.19, 3.19], "Ti": [2.55, 2.55, 2.74, 2.74, 2.78]}, "guest's distance from the site, Å": 0.19, "largest move of a host atom, Å": 0.13, "strain energy of the fixed cell, eV": 0.03, "atoms around the guest (x y z from it, Å)": "Ti -1.23 -0.52 -2.23; Ti 1.23 -0.52 2.23; Si 1.20 0.87 -2.20; Si -1.20 0.87 2.20; Ti 0.00 -2.71 0.00; Si 2.40 -1.26 0.05; Si -2.40 -1.26 -0.05; Si 0.00 2.81 0.00; Ti 2.41 1.53 -0.02; Ti -2.41 1.53 0.02; Si 1.14 -1.82 -2.10; Si -1.14 -1.82 2.10; Si -1.17 2.20 -2.12; Si 1.17 2.20 2.12"}}, "added, as an interstitial": {"solution energy, eV": {"r²SCAN": 2.4, "PBEsol": 2.7, "RPBE": 2.45, "optB86b-vdW": 2.46}, "agreement": "r²SCAN, PBEsol, RPBE and optB86b-vdW put it from 2.40 to 2.70 eV, a spread of 13% of r²SCAN's value.", "in r²SCAN": {"form": "The guest is on a site of Ti, 0.02 Å from its centre. Empty or shared sites: Si (2.5 Å from the guest), Si (4.5 Å from the guest). An atom of Si (2.6 Å from the guest) lies off the sites, 2.25 Å from an atom of Si. An atom of Ti (3.4 Å from the guest) lies off the sites, 2.4 Å from an atom of Si. An atom of Si (5.3 Å from the guest) lies off the sites, 2.26 Å from an atom of Si.", "guest's nearest atoms' distances, Å": {"Si": [2.57, 2.58, 2.58, 2.59, 2.75, 2.76, 2.77, 2.79, 2.81, 3.02], "Ti": [3.19, 3.21, 3.23, 3.3]}, "guest's Bader charge, e": 0.87, "guest's Bader volume, Å³": 14.1, "guest's moment, μB": 0.0, "relaxation volume, Å³": 24.4, "atoms around the guest (x y z from it, Å)": "Si 1.23 -0.71 -2.14; Si 1.21 0.75 2.15; Si -1.19 -0.72 2.17; Si -2.09 0.18 -1.51; Si 0.01 2.75 0.02; Si 2.40 -1.35 0.00; Si 2.43 1.33 0.02; Si -2.33 -1.54 0.12; Si 0.02 -2.81 0.00; Si -2.55 1.60 0.22; Ti 1.19 -2.05 2.13; Ti -1.16 2.05 2.18; Ti -1.20 -2.10 -2.15; Ti 1.35 2.16 -2.10; Ti -0.59 1.01 -3.18", "strain energy of the fixed cell, eV": 0.21}}}, "compared": {"Ti-rich": {"lowest of these sites": {"r²SCAN": "Ti site", "PBEsol": "Ti site", "RPBE": "Ti site", "optB86b-vdW": "Ti site"}, "each route's highest saddle over the guest on its lowest site, eV": {"as an interstitial": {"r²SCAN": 4.26, "PBEsol": 4.46, "RPBE": 4.16, "optB86b-vdW": 4.14}}}, "Si-rich": {"lowest of these sites": {"r²SCAN": "Ti site", "PBEsol": "Ti site", "RPBE": "Ti site", "optB86b-vdW": "Ti site"}, "each route's highest saddle over the guest on its lowest site, eV": {"as an interstitial": {"r²SCAN": 5.84, "PBEsol": 6.47, "RPBE": 5.71, "optB86b-vdW": 5.79}}}}, "run_times": ["r²SCAN relaxation of the perfect supercell, in our DFT code (96 atoms): 31 s on 16 vCPUs (AMD EPYC).", "r²SCAN single points at the full cutoff, on the fine mesh with a search for lower electronic states, and on the coarse mesh, in our DFT code, 10 runs (96 to 97 atoms): 335 to 1,226 s each on 16 vCPUs (AMD EPYC, Intel Xeon).", "single points in PBEsol, RPBE, optB86b-vdW, in our DFT code, 3 runs (96 atoms): 50 to 273 s each on 8 vCPUs (AMD EPYC, Intel Xeon).", "relaxations of a reference crystal or molecule in each functional, in our DFT code, 8 runs (1 to 8 atoms): 5 to 85 s each on 8 vCPUs (AMD EPYC).", "a search for single sites' forms with the learned potential PET-OMat-S 1.0, which only proposes structures, 2 runs (96 atoms): 42 to 46 s each on 4 vCPUs (AMD EPYC).", "r²SCAN relaxations of one site, in our DFT code, 2 runs (96 atoms): 151 to 184 s each on 8 vCPUs (Intel Xeon).", "a search for forms and paths with the learned potential PET-OMat-S 1.0, which only proposes structures, 2 runs (97 atoms): 845 to 914 s each on 8 vCPUs (AMD EPYC, Intel Xeon).", "a stretch of the search for the lowest path, which is many r²SCAN relaxations and elastic bands, in our DFT code, 3 runs (97 atoms): 739 to 3,152 s each on 16 vCPUs (AMD EPYC, Intel Xeon).", "r²SCAN single points at the full cutoff, on the fine mesh with a search for lower electronic states, and on the coarse mesh, in our DFT code (97 atoms): 26 s on one H100.", "single points in PBEsol, RPBE, optB86b-vdW, in our DFT code (97 atoms): 34 s on one H100."]}